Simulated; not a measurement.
{"formula": "Co5PtS8", "space_group": "F-43m", "property": "Bader charges", "method": {"name": "r²SCAN, with Bader's analysis of the density", "program": "our DFT code", "known_error": "In our tests on over 100 crystals, our DFT code's and VASP's mean charges of an element differed by 0.01 e in the median, and by about 0.3 e at most, in perchlorates, where our DFT code's match a calculation with all the electrons."}, "notes": ["Sites are numbered by element in the order of the structure's list, and are given only where an element's atoms differ by 0.05 e or more.", "A Bader charge is not an oxidation state: in a salt it's usually smaller, and in an alloy it also counts how the atoms share the space.", "Our own script averages the atoms' charges, and gives any maximum of the density on a bond between two like atoms of a non-metal or metalloid to those atoms.", "Electrons between the atoms, as in an electride, count as an atom's unless the density has a maximum there.", "The values leave out spin–orbit coupling.", "The remaining notes are on the crystal's structure and ground state.", "Without a U, r²SCAN can turn an insulating sulfide or selenide with moments into a metal, as r²SCAN did GaV₄S₈ in our tests, though most such metals had no gap in HSE06 either.", "r²SCAN can give a metal moments that are too large, or that the real one lacks, and can choose the wrong order."], "values": {"mean_charges_e": {"Co": 0.78, "Pt": 0.19, "S": -0.51}, "charges_of_unlike_sites_e": {"Co1": 0.82, "Co2": 0.77, "S1": -0.42, "S2": -0.61}, "mean_basin_volumes_Å3": {"Co": 9.8, "Pt": 21.1, "S": 17.8}}, "structure": {"cell": {"a": 9.466}, "sites": [["Co", "4a", 0, 0, 0], ["Co", "16e", 0.625, 0.625, 0.625], ["Pt", "4c", 0.25, 0.25, 0.25], ["S", "16e", 0.3897, 0.3897, 0.3897], ["S", "16e", 0.8641, 0.8641, 0.8641]], "relaxed_in": "r²SCAN", "starting_structure": "a guess, made by putting other elements into another crystal's structure, and relaxing or resizing it with learned potentials"}, "ground_state": {"method": "r²SCAN", "program": "our DFT code", "energy_above_hull_meV_per_atom": 51, "magnetic_order": "ferromagnetic"}, "run_times": {"this_property": ["Our DFT code, r²SCAN single point with Bader charges (14 atoms, 8×8×8 k-mesh, spin-polarised): 29 s on 16 vCPUs (AMD EPYC)."]}}